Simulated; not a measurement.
{"property": "segregation of a dopant, solute or vacancy to a planar fault", "host": "Au", "host_structure": "fcc", "fault": "top of the slip by 1/6[1 1 -2] on (1 1 1)", "guest": "Y on a site of Au", "series": ["Guests on sites of Au at the top of the slip by 1/6[1 1 -2] on (1 1 1) in fcc Au"], "definition": "A segregation energy is that of the cell with the guest at a site, less that with it at the reference, 10.8 Å from the fault's middle. A negative one means that the fault binds the guest. The crystal has slipped by 0.55 of the vector, where its energy is highest, so a negative one lowers the barrier to slip.", "method": "r²SCAN, with plane waves and PAW, in a fixed periodic cell of 108 sites, in which the faults lie 22 Å apart and the guest 10.1 Å from its images. The learned potential PET-MAD, which knows no charge, relaxed 15 starts, with the guest or its neighbours pushed off each site. r²SCAN relaxed every atom, from each ideal site, keeping each start's symmetry, with each atomic plane's centre held sideways. The plane waves faded out smoothly about a cutoff of 420 eV, with Gaussian smearing of 0.2 eV, and energies are taken to zero width. It was relaxed on 4×4×1 k-points, and its energy is on 6×6×2. The DFT code's search for lower electronic states ran on each final structure, on the coarser mesh, and included magnetic ones. PBEsol and RPBE repeated the main sites as single points on r²SCAN's structures, at 330 and 330 eV. The structures were scaled by 0.990 for PBEsol and 1.018 for RPBE, which brings the pure host to that functional's own volume. There is no spin–orbit coupling, and no vibration or temperature. Neighbours are listed out to 3.56 Å, or to 1.22 times the nearest one's distance if that is more.", "known_errors": "These segregation energies haven't been checked against measurements. Wider or longer cells, or denser k-meshes, moved the energies of ten substitutional solutes in nonmagnetic elemental metals by 0.005 eV (5%) on average, and at most by 0.02. Larger cells weren't tried in compounds. A search with three times the starts and no symmetry changed one of 13 cases drawn at random, none of them an interstitial, by over 0.01 eV. That was Ni in TiN, by 0.06, which can leave its site in several directions. A metal's expansion is an estimate, corrected by the finer mesh's stress and a guessed stiffness, and can differ by 0.05 Å from its relaxed structure's.", "segregation_energy_on_the_site_nearest_the_fault's_middle_eV": {"r2SCAN": -0.084, "PBEsol": -0.074, "RPBE": -0.072}, "agreement": "The methods agree on the sign. They span 0.012, or 16% of their mean size.", "sites": [{"height_ang": -1.23, "segregation_energy_eV": {"r2SCAN": -0.084, "PBEsol": -0.074, "RPBE": -0.072}, "r2SCAN": {"without_the_guest": {"neighbours_ang": "2 Au at 2.857, 6 Au at 2.916, 3 Au at 2.924, 1 Au at 3.462", "bader_charge_e": 0.0}, "neighbours_ang": "2 Au at 2.925, 2 Au at 2.941, 4 Au at 2.971, 3 Au at 3.015, 1 Au at 3.306, 1 Au at 3.407", "move_off_the_site_ang": 0.1, "bader_charge_e": 1.86, "segregation_on_the_coarser_mesh_eV": -0.106}}, {"height_ang": -3.62, "segregation_energy_eV": {"r2SCAN": -0.034, "PBEsol": -0.034, "RPBE": -0.031}, "r2SCAN": {"without_the_guest": {"neighbours_ang": "9 Au at 2.916, 3 Au at 2.924", "bader_charge_e": 0.0}, "neighbours_ang": "4 Au at 2.944, 2 Au at 2.955, 2 Au at 2.966, 1 Au at 2.974, 3 Au at 2.980", "move_off_the_site_ang": 0.03, "bader_charge_e": 1.85, "segregation_on_the_coarser_mesh_eV": -0.049}}, {"height_ang": -6.0, "segregation_energy_eV": {"r2SCAN": -0.003}, "r2SCAN": {"without_the_guest": {"neighbours_ang": "12 Au at 2.916", "bader_charge_e": 0.0}, "neighbours_ang": "6 Au at 2.948, 5 Au at 2.969, 1 Au at 2.972", "move_off_the_site_ang": 0.01, "bader_charge_e": 1.85, "segregation_on_the_coarser_mesh_eV": -0.005}}, {"height_ang": -8.38, "segregation_energy_eV": {"r2SCAN": 0.001}, "r2SCAN": {"without_the_guest": {"neighbours_ang": "12 Au at 2.916", "bader_charge_e": 0.0}, "neighbours_ang": "6 Au at 2.948, 6 Au at 2.968", "move_off_the_site_ang": 0.0, "bader_charge_e": 1.84, "segregation_on_the_coarser_mesh_eV": -0.004}}, {"height_ang": -10.76, "role": "the reference", "stands_at_eV": 0.0, "r2SCAN": {"without_the_guest": {"neighbours_ang": "12 Au at 2.917", "bader_charge_e": 0.0}, "neighbours_ang": "6 Au at 2.948, 6 Au at 2.969", "move_off_the_site_ang": 0.0, "bader_charge_e": 1.85}}], "change_in_the_fault's_energy_for_each_percent_of_those_sites_mJ_per_m2": {"about": "It's an estimate for dilute guests spread at random, with no segregation. One part sums the energies on the 6 atomic planes of Au nearest the fault, and is uncertain by about 0.7, from the reference alone. The other is from the fault's own stress, as each per cent changes the lattice by +0.159%, taken as alike along all axes.", "r2SCAN": -1.3, "its_parts": {"from_the_sites": -5.3, "from_the_lattice": 3.9}}, "relaxation_volume_at_the_reference_from_the_cell's_pressure_r2SCAN_ang3": 8.4, "clean_fault_r2SCAN": {"energy_mJ_per_m2": 76.1, "expansion_along_the_normal_ang": 0.09, "volume_for_each_site_ang3": 17.62}, "perfect_crystal_r2SCAN": {"space_group": "Fm-3m (225)", "unstrained_cell_to_which_the_indices_refer": {"a_ang": 4.124, "b_ang": 4.124, "c_ang": 4.124, "alpha": 90.0, "beta": 90.0, "gamma": 90.0}, "bulk_modulus_at_fixed_shape_and_sites_GPa": 154}, "structures_r2SCAN": {"about": "The atoms are those nearest the guest, in Å from it, with z along the fault's normal.", "cell_ang": [[8.749, -5.051, 0.0], [0.0, 10.103, 0.0], [0.802, 0.463, 21.524]], "at_a_height_of_-1.23_ang": ["Y 0.000 0.000 0.000", "Au 0.853 -1.307 2.474", "Au -0.705 1.392 2.474", "Au 1.484 -2.538 -0.062", "Au -1.456 2.554 -0.062", "Au -1.492 -2.565 -0.116", "Au -2.968 -0.009 -0.116", "Au 1.469 2.579 -0.127", "Au 2.968 -0.017 -0.127", "Au -1.466 -0.847 -2.494", "Au 1.467 -0.851 -2.494", "Au -0.003 1.696 -2.494", "Au -2.041 -1.179 2.318", "Au 2.177 1.257 2.300", "Au 0.006 -3.346 -2.483", "Au -2.895 1.679 -2.483", "Au 2.899 1.674 -2.508", "Au -0.651 -3.743 2.378", "Au -3.567 1.308 2.378", "Au 3.724 -1.225 2.372", "Au 0.801 3.838 2.372", "Au -0.658 -0.380 4.779", "Au 4.358 2.516 -0.116", "Au 0.000 -5.034 -0.091", "Au 2.290 -3.797 2.384", "Au -4.359 2.517 -0.091", "Au -2.144 3.882 2.384", "Au 2.937 -3.367 -2.495", "Au -1.448 4.227 -2.495", "Au -4.395 -0.856 -2.513"], "at_the_reference": ["Y 0.000 0.000 0.000", "Au 1.473 -2.552 0.000", "Au -1.473 2.552 0.000", "Au 1.475 2.554 -0.001", "Au 2.949 0.000 -0.001", "Au -1.475 -2.554 0.001", "Au -2.949 0.000 0.001", "Au 1.482 0.856 2.425", "Au -1.482 -0.856 -2.425", "Au 0.000 -1.713 2.425", "Au 1.483 -0.856 -2.425", "Au -1.483 0.856 2.425", "Au 0.000 1.713 -2.425", "Au 2.900 1.674 -2.389", "Au -2.900 -1.674 2.389", "Au -0.001 -3.349 -2.388", "Au 2.901 -1.674 2.388", "Au -2.901 1.674 -2.388", "Au 0.001 3.349 2.388", "Au -4.375 -2.526 0.000", "Au 0.000 -5.051 0.000", "Au -4.375 2.526 0.000", "Au 1.457 -0.842 4.787", "Au 0.001 -1.683 -4.787", "Au -0.001 1.683 4.787", "Au -1.457 0.842 -4.787", "Au 1.456 0.841 -4.788", "Au 2.936 3.374 2.397", "Au -4.390 -0.856 -2.397", "Au 4.390 0.856 2.397"]}, "run_times": ["r²SCAN relaxation of the perfect crystal, in the DFT code (1 atoms): 12 s on 8 vCPUs (AMD EPYC).", "r²SCAN single points of the perfect crystal, in the DFT code (9 atoms): 137 s on 8 vCPUs (AMD EPYC).", "r²SCAN relaxations and single points along a slip, in the DFT code, 2 runs (9 atoms): 99 to 1,285 s each on 16 vCPUs (AMD EPYC).", "a search of a guest's sites and forms on the learned potential PET-MAD (108 atoms): 42 s on 16 vCPUs (AMD EPYC).", "r²SCAN runs of the wide cell without a guest, in the DFT code, 2 runs (108 atoms): 137 to 742 s each on 16 vCPUs (AMD EPYC, Intel Xeon).", "r²SCAN relaxation and single point of a guest at one site, in the DFT code, 5 runs (108 atoms): 1,170 to 4,907 s each on 16 vCPUs (AMD EPYC, Intel Xeon).", "PBEsol search for the perfect crystal's volume, in the DFT code (1 atoms): 5 s on 8 vCPUs (AMD EPYC).", "PBEsol single points on r²SCAN's structures, in the DFT code, 3 runs (108 atoms): 601 to 853 s each on 16 vCPUs (Intel Xeon 6975P-C).", "RPBE search for the perfect crystal's volume, in the DFT code (1 atoms): 5 s on 8 vCPUs (AMD EPYC).", "RPBE single points on r²SCAN's structures, in the DFT code, 3 runs (108 atoms): 535 to 834 s each on 16 vCPUs (Intel Xeon 6975P-C)."]}